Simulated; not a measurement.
{"film": "amorphous In–Ga–Zn oxide (In:Ga:Zn = 1:1:2)", "defect": "an oxygen vacancy", "series": "Oxygen vacancies in amorphous In–Ga–Zn oxide (In:Ga:Zn = 1:1:2), from site to site", "method": "Plane-wave PAW DFT in our DFT code, at the one k-point (¼, ¼, ¼) and at the film's own fixed lattice. r²SCAN found the structures, with the middle of a smooth cutoff at 330 eV in the searches and then at 540 eV. HSE06, DD-PBE0 and HISS are single points at those structures, at 510 eV. DD-PBE0 has 1/ε∞ = 0.28 of exact exchange, by the film's calculated ε∞, and HISS is a double range-separated hybrid. An even number of electrons was relaxed without spin, and then tested for a lower magnetic state in r²SCAN, but in the hybrids only at saddles with a narrow gap. \"HSE06, relaxed\" is no single point, but has each structure converged again in HSE06. At each charge DFT relaxed starting structures about the site, and for a full shell that stayed there a learned potential proposed more. The lowest form at the site was taken, which needn't be the lowest in the cell. Where hops were searched, it then settled, step by step, into any lower minimum that it reaches with its electrons kept, either over less than 0.2 eV or, if that minimum is no hop away, by a way no higher than its lowest hop. Values are for the settled form unless they say otherwise. A vacancy lies at that O site of the perfect film which is left over when all O are matched to those by the least movement, so it can move while trapped electrons stay on some of the same metals. An ionised one often settles at another site, and its main level then includes that move. Annealing, which wasn't done, would let an ionised one find lower sites and the glass close up further about it, and so raise its levels. A hop moves an O or H by over 1.5 Å to another site, or changes what an H is bonded to. It keeps any trapped electrons at every minimum and saddle on its way, and in r²SCAN has a barrier back of at least 0.15 eV. Its barrier is r²SCAN's highest saddle over the start, with no zero-point energy or correction for images. Where it has several, those within 0.1 eV of that one were tested too, and some lower ones, as where its prefactor is large. Its rate adds the waiting time over any of them that lengthens the wait by a quarter or more in some method. An untested one may still be the slowest. A rate is along that one way, and counts no time in any minimum but the start. A hop's end may fall further. A single hop may be undone, so these aren't the activation energies of diffusion. Climbing-image nudged elastic bands (NEBs) ran towards the likeliest neighbouring minima. A saddle was sought at each hump, and any that converged was relaxed down both sides, until saddles, or NEBs with no hump, joined the two ends, or a few rounds had run. The lowest hops found are given, with each sort of end in turn. Rates are from harmonic transition-state theory with quantum modes and no thermal expansion, times Skodje and Truhlar's tunnelling factor for a parabolic barrier. A prefactor is one saddle's rate divided by exp(−barrier/kT), so it includes the zero-point energy, which the barrier leaves out. Every method's rate has r²SCAN's prefactor, in which any other mode within 15 cm⁻¹ of zero counts as 15. The modes are the whole cell's, at the lower cutoff. Structures and charges are r²SCAN's. In, Ga and Zn count as bonded to O within 2.65, 2.35 and 2.5 Å, and to H within 2.45, 2.2 and 2.25. A bond to O is broken or made if it passes that by 0.15 Å on both sides. Coordinates are in Å from the O, the vacant site, the H or the middle of two H.", "film's_making": "The film is modelled by 8 cubic, periodic and stoichiometric cells of 162 atoms, with no surface and no hydrogen of their own. A learned potential cooled each from a melt, at 30 K/ps from 1,900 to 700 K, at no pressure. Most compositions were cooled more slowly, but those like this one then tend to crystallise. r²SCAN relaxed the cells to zero pressure, though a cube keeps a shear stress of about 1 GPa, and aged them: it put a vacancy (neutral, and +2) or a proton at each O, or a hydride beside each metal atom, relaxed, undid that and relaxed again, and kept any form that was over 0.04 eV lower with no O–O or metal–metal bond. A wider search can still find lower ones. A sputtered or ALD film isn't made so, and its structure may differ.", "known_errors": "At 34 sites r²SCAN's search was repeated with twice the effort and another seed. Of their 50 lowest barriers, 37 stayed within 0.05 eV. The rest moved by a median of 24%, and three several-fold, mostly as the defect began in another form. At the full cutoff and with opposite finite differences, 12 hops' r²SCAN prefactors moved by 0.08 of a decade (root mean square; 20%), but the harmonic approximation itself wasn't tested. Converged again in cells eight times as large, in r²SCAN at the lower cutoff, 61 barriers moved by 0.10 eV (root mean square; 12% of their mean), and most where the defect rearranges the film widely. Nine more had saddles whose filled level lay over r²SCAN's conduction edge or within 0.3 eV of it, and at least four of those ionised. Even with their electrons kept at the defect, the nine fell by 25% on average (17% in HSE06 at those structures), and two by over 75%. At the same structures, 31 r²SCAN barriers differed in VASP by 0.05 eV (root mean square; 6%). Against the RPA at the same structures, 36 barriers of defects with H were on average 12% lower in r²SCAN, and 7 to 8% in HSE06 and DD-PBE0, while HISS's scattered by 12%. For 24 of bare vacancies, the root mean square difference was 5% in HSE06 and DD-PBE0, 10% in r²SCAN and 14% in HISS. ", "lab_check": "We found no measured barrier or rate that is known to be this defect's, so these values are unchecked. Models of films' anneals and transistors' drift that were built on like calculations have missed their tests against measurements.", "cell": {"atoms": "In18 Ga18 Zn36 O90", "side_Å": 12.8, "film's_density_g/cm³": 5.67}, "site": "cell 6, site 156 (Ga2Zn), an O that was chosen at random, apart from its cell's others", "charges": [{"charge": "+2", "start": {"vacant_O_site_in_the_perfect_film": {"its_metals_(and_how_many_O_each_has)": "Ga at 1.84 Å (4 O), Ga at 1.88 Å (4 O), Zn at 1.97 Å (4 O)", "Bader_charge_e": -1.29, "electron's_potential_energy_over_the_mean_at_O_eV": 0.06}}, "search": "11 relaxations at neighbouring places, 34 NEBs and 37 saddles", "hops": [{"hop": "the vacancy moves", "saddles_on_the_way": 2, "film's_change": {"furthest_move": "O by 1.69 Å", "move_over_0.5_Å": "4 O, 3 Zn and 1 Ga", "bonds_broken": "2 Ga–O and 4 Zn–O", "bonds_made": "2 In–O, 1 Ga–O and 3 Zn–O"}, "saddle": {"its_unstable_mode_moves_most": "O", "moving_O's_metals": "Ga at 1.78 Å (4 O), Zn at 1.89 Å (4 O), Zn at 2.43 Å (5 O)", "atoms_within_3.5_Å_of_the_moving_O_xyz": "O 0.00 0.00 0.00; Ga 0.66 0.28 -1.63; Zn 0.47 -1.16 1.41; Zn 0.23 2.42 0.02; O -1.67 2.41 -0.38; O 1.67 -1.16 -2.22; O 1.44 1.99 -1.74; O -0.64 0.81 -2.84; O -0.74 -2.78 1.07; In -1.61 -2.48 -0.83; O 2.04 -0.59 2.30; O 1.42 2.38 1.66; O -2.52 0.61 1.95; Zn 2.79 0.96 1.52; Zn 1.82 -2.78 -0.95", "imaginary_wavenumber_cm⁻¹": 129}, "end": {"metals_about_the_emptied_site": "InGaZn"}, "end_over_the_start_eV": {"r²SCAN": 0.08, "HSE06": 0.15, "DD-PBE0": 0.16, "HISS": 0.18, "HSE06, relaxed": 0.15}, "barrier_eV": {"r²SCAN": 0.51, "HSE06": 0.6, "DD-PBE0": 0.62, "HISS": 0.69, "HSE06, relaxed": 0.6}, "barrier's_range_across_methods": {"eV": 0.18, "percent_of_their_mean": 29}, "zero-point_change_eV": -0.03, "rates": {"100 °C": {"prefactor_THz": 7.0, "log10_of_the_rate_per_second": {"r²SCAN": 5.9, "HSE06": 4.7, "DD-PBE0": 4.4, "HISS": 3.6, "HSE06, relaxed": 4.8}, "range_in_decades": 2.4}, "250 °C": {"prefactor_THz": 6.3, "log10_of_the_rate_per_second": {"r²SCAN": 7.9, "HSE06": 7.0, "DD-PBE0": 6.8, "HISS": 6.2, "HSE06, relaxed": 7.0}, "range_in_decades": 1.7}, "400 °C": {"prefactor_THz": 6.0, "log10_of_the_rate_per_second": {"r²SCAN": 9.0, "HSE06": 8.3, "DD-PBE0": 8.1, "HISS": 7.6, "HSE06, relaxed": 8.3}, "range_in_decades": 1.3}}}, {"hop": "the vacancy moves", "saddles_on_the_way": 4, "film's_change": {"furthest_move": "O by 2.41 Å", "move_over_0.5_Å": "14 O, 3 Ga, 4 Zn and 1 In", "bonds_broken": "2 In–O, 3 Ga–O and 6 Zn–O", "bonds_made": "4 In–O, 2 Ga–O and 5 Zn–O"}, "saddle": {"its_unstable_mode_moves_most": "O", "moving_O's_metals": "Ga at 1.77 Å (4 O), Ga at 1.80 Å (4 O)", "atoms_within_3.5_Å_of_the_moving_O_xyz": "O 0.00 0.00 0.00; Ga 1.27 1.13 0.51; Ga -1.32 -1.19 0.30; O 0.50 2.85 0.32; O -1.88 1.91 -1.14; O -0.52 -2.86 0.31; O 2.87 0.69 -0.39; Zn -0.69 1.35 -2.61; O -2.62 -1.12 -1.03; O -2.44 -0.66 1.70; O 2.09 -2.27 -0.54; O 2.03 0.88 2.28; Zn -1.66 0.44 2.94; Zn 0.62 -3.08 -1.49", "imaginary_wavenumber_cm⁻¹": 91}, "end": {"metals_about_the_emptied_site": "InGaZn"}, "end_over_the_start_eV": {"r²SCAN": 0.63, "HSE06": 0.76, "DD-PBE0": 0.78, "HISS": 0.75, "HSE06, relaxed": 0.75}, "barrier_eV": {"r²SCAN": 0.98, "HSE06": 1.1, "DD-PBE0": 1.11, "HISS": 1.05, "HSE06, relaxed": 1.09}, "barrier's_range_across_methods": {"eV": 0.13, "percent_of_their_mean": 12}, "zero-point_change_eV": 0.0, "other_saddles_that_slow_it": [{"over_r²SCAN's_highest_eV": {"r²SCAN": -0.14, "HSE06": -0.15, "DD-PBE0": -0.15, "HISS": -0.07}, "imaginary_wavenumber_cm⁻¹": 139, "zero-point_change_eV": 0.0, "prefactor_THz": {"100 °C": 2.5, "250 °C": 2.5, "400 °C": 2.5}}], "rates": {"100 °C": {"prefactor_THz": 20.0, "log10_of_the_rate_per_second": {"r²SCAN": 0.0, "HSE06": -1.6, "DD-PBE0": -1.7, "HISS": -1.1, "HSE06, relaxed": -1.5}, "range_in_decades": 1.7}, "250 °C": {"prefactor_THz": 22.0, "log10_of_the_rate_per_second": {"r²SCAN": 3.7, "HSE06": 2.6, "DD-PBE0": 2.5, "HISS": 2.8, "HSE06, relaxed": 2.7}, "range_in_decades": 1.2}, "400 °C": {"prefactor_THz": 23.0, "log10_of_the_rate_per_second": {"r²SCAN": 5.7, "HSE06": 4.9, "DD-PBE0": 4.8, "HISS": 5.0, "HSE06, relaxed": 5.0}, "range_in_decades": 0.9}}, "notes": ["Its rates count the other saddle given too, while the barrier and the prefactor beside them are those of r²SCAN's highest alone. A height over it is from single points at both saddles, as the search left them, with spin tested only at a narrow gap. Relaxed HSE06 takes HSE06's."]}, {"hop": "the vacancy moves", "saddles_on_the_way": 5, "at_the_highest": "a rearrangement on the way", "film's_change": {"furthest_move": "O by 1.81 Å", "move_over_0.5_Å": "12 O, 3 Ga, 3 Zn and 1 In", "bonds_broken": "1 In–O, 5 Ga–O and 6 Zn–O", "bonds_made": "4 In–O, 2 Ga–O and 6 Zn–O"}, "saddle": {"its_unstable_mode_moves_most": "Ga", "moving_O's_metals": "Ga at 1.88 Å (4 O), Ga at 1.99 Å (4 O), Zn at 2.03 Å (4 O)", "atoms_within_3.5_Å_of_the_moving_O_xyz": "O 0.00 0.00 0.00; Ga 1.45 0.35 1.16; Ga -1.80 -0.37 -0.76; Zn 0.67 0.23 -1.91; O -1.16 -0.12 -2.44; O -1.82 -2.09 -0.10; O 1.14 2.23 1.28; Ga -0.87 -2.29 1.44; O 1.06 -0.40 2.83; O 3.12 -0.14 0.51; O 1.27 2.04 -2.17; Ga -0.30 3.18 0.68; O -1.70 -1.35 2.70", "imaginary_wavenumber_cm⁻¹": 60}, "end": {"metals_about_the_emptied_site": "Ga2Zn"}, "end_over_the_start_eV": {"r²SCAN": 0.64, "HSE06": 0.79, "DD-PBE0": 0.77, "HISS": 0.71, "HSE06, relaxed": 0.8}, "barrier_eV": {"r²SCAN": 1.25, "HSE06": 1.39, "DD-PBE0": 1.39, "HISS": 1.35, "HSE06, relaxed": 1.4}, "barrier's_range_across_methods": {"eV": 0.15, "percent_of_their_mean": 11}, "zero-point_change_eV": -0.01, "rates": {"100 °C": {"prefactor_THz": 2.4, "log10_of_the_rate_per_second": {"r²SCAN": -4.5, "HSE06": -6.4, "DD-PBE0": -6.4, "HISS": -5.9, "HSE06, relaxed": -6.5}, "range_in_decades": 2.1}, "250 °C": {"prefactor_THz": 2.5, "log10_of_the_rate_per_second": {"r²SCAN": 0.4, "HSE06": -1.0, "DD-PBE0": -1.0, "HISS": -0.6, "HSE06, relaxed": -1.1}, "range_in_decades": 1.5}, "400 °C": {"prefactor_THz": 2.5, "log10_of_the_rate_per_second": {"r²SCAN": 3.1, "HSE06": 2.0, "DD-PBE0": 2.0, "HISS": 2.3, "HSE06, relaxed": 1.9}, "range_in_decades": 1.1}}}]}, {"charge": "0", "start": {"vacant_O_site_in_the_perfect_film": {"its_metals_(and_how_many_O_each_has)": "Ga at 1.84 Å (4 O), Ga at 1.88 Å (4 O), Zn at 1.97 Å (4 O)", "Bader_charge_e": -1.29, "electron's_potential_energy_over_the_mean_at_O_eV": 0.06}, "trapped_electrons": {"of_the_highest_filled_level": "Ga with 3 O has 22% (and gains 0.72 e), Ga with 3 O has 16% (and gains 0.49 e)", "closest_of_those_metals": "Ga–Ga at 2.55 Å, against 3.15 in the perfect film"}}, "search": "12 relaxations at neighbouring places, 16 NEBs and 22 saddles", "ionising": "It can give electrons to the conduction band. In r²SCAN the lowest such way found has its top 0.60 eV over the start. That is only an upper bound, and has no rate, since the band lies well over its true edge at this k-point. That way is lower than any hop that was found at this charge, so in r²SCAN it would probably ionise first.", "hops": [{"hop": "the vacancy moves", "saddles_on_the_way": 1, "film's_change": {"furthest_move": "O by 3.45 Å", "move_over_0.5_Å": "3 O, 3 Zn and 1 Ga", "bonds_broken": "2 Ga–O and 3 Zn–O", "bonds_made": "3 Ga–O and 1 Zn–O"}, "saddle": {"its_unstable_mode_moves_most": "O", "moving_O's_metals": "Zn at 1.88 Å (3 O), Ga at 1.91 Å (4 O), Ga at 2.06 Å (4 O)", "atoms_within_3.5_Å_of_the_moving_O_xyz": "O 0.00 0.00 0.00; Zn 1.10 1.51 0.19; Ga -1.65 0.83 0.50; Ga -0.15 -0.92 1.84; O -1.86 -0.94 1.18; O -0.73 2.38 0.85; O 1.15 -2.36 -1.09; Ga 1.89 -1.27 -2.36; O 0.67 -2.53 2.07; Zn -1.05 0.27 -3.23; O 1.70 2.85 -1.06; O -0.82 -0.09 3.39", "imaginary_wavenumber_cm⁻¹": 78}, "end": {"trapped_electrons": {"of_the_highest_filled_level": "Zn with 3 O has 28% (and gains 0.59 e), Zn with 3 O has 24% (and gains 0.45 e)", "closest_of_those_metals": "Zn–Zn at 2.48 Å, against 3.47 in the perfect film"}, "metals_about_the_emptied_site": "GaZn2"}, "end_over_the_start_eV": {"r²SCAN": -0.4, "HSE06": -0.38, "DD-PBE0": -0.34, "HISS": -0.23, "HSE06, relaxed": -0.4}, "barrier_eV": {"r²SCAN": 3.59, "HSE06": 3.59, "DD-PBE0": 3.62, "HISS": 3.72, "HSE06, relaxed": 3.57}, "barrier's_range_across_methods": {"eV": 0.15, "percent_of_their_mean": 4}, "zero-point_change_eV": 0.01, "rates": {"100 °C": {"prefactor_THz": 54.0, "log10_of_the_rate_per_second": {"HSE06": -34.8, "DD-PBE0": -35.2, "HISS": -36.5, "HSE06, relaxed": -34.5}, "range_in_decades": 2.1}, "250 °C": {"prefactor_THz": 67.0, "log10_of_the_rate_per_second": {"HSE06": -20.8, "DD-PBE0": -21.1, "HISS": -22.0, "HSE06, relaxed": -20.6}, "range_in_decades": 1.5}, "400 °C": {"prefactor_THz": 74.0, "log10_of_the_rate_per_second": {"HSE06": -13.0, "DD-PBE0": -13.3, "HISS": -14.0, "HSE06, relaxed": -12.9}, "range_in_decades": 1.1}}, "notes": ["At the saddle, in r²SCAN, the highest filled level lies over the conduction edge or within 0.3 eV of it, so in a larger cell the band may take its electrons.", "At the end, in r²SCAN, the highest filled level lies over the conduction edge or within 0.3 eV of it, so in a larger cell the band may take its electrons."]}]}], "note_on_the_runs": "A run of rough relaxations has up to four, with the time of all and the steps of the longest.", "run_times": ["rough r²SCAN relaxations of a search, in our DFT code, 6 runs (161 atoms): 225 to 463 s each on 8 vCPUs (AMD EPYC).", "rough r²SCAN bands, with their saddles and descents, in our DFT code, 50 runs (161 atoms): 88 to 2,053 s each on 8 vCPUs (AMD EPYC).", "r²SCAN saddle search and single point, in our DFT code, 5 runs (161 atoms): 245 to 333 s each on 8 vCPUs (AMD EPYC, Intel Xeon).", "single points in HSE06, DD-PBE0, HISS, with the search for lower states, in our DFT code, 8 runs (161 atoms): 37 to 93 s each on one H200.", "HSE06 saddle search and single point, in our DFT code, 4 runs (161 atoms): 27 to 37 s each on one H200.", "r²SCAN relaxation and single point, in our DFT code, 4 runs (161 atoms): 214 to 248 s each on 8 vCPUs (AMD EPYC).", "HSE06 relaxation and single point, in our DFT code, 4 runs (161 atoms): 24 to 27 s each on one H200.", "the whole cell's rough r²SCAN force constants, by finite differences, in our DFT code, 6 runs (161 atoms): 134 to 180 s each on one H200.", "the whole cell's rough r²SCAN force constants, by finite differences, in our DFT code (161 atoms): 160 s on one H100.", "single points in r²SCAN, HSE06, DD-PBE0, HISS, with the search for lower states, in our DFT code, 2 runs (161 atoms): 39 s each on one H100."]}